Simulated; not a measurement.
{"formula": "GeSbTe3", "space_group": "R-3", "property": "pair of antisites", "of": {"defect": "Ge and Sb on each other's sites", "charge": 0}, "method": {"name": "r²SCAN+rVV10 supercell, relaxed in a fixed cell", "program": "dft", "known_error": "It wasn't checked against measurement; in our tests larger cells changed it by up to 0.52 eV, and may change it by more where the two atoms aren't neighbours or leave their sites."}, "notes": ["Two nearby atoms of unlike elements, from among Ge, Sb and Te, were exchanged in a supercell of 70 atoms that repeats every 13.2 Å, and all atoms were relaxed in the fixed cell.", "This functional tends to spread holes that may really be localised, with a distortion and a deep level, and no starting structure was made to localise a single one.", "Only the neutral defect was calculated, though in a crystal with a gap a charged one may cost less.", "The values leave out spin–orbit coupling.", "The remaining notes are on the crystal's structure and ground state.", "The ground state's two gaps alone don't show whether spin–orbit coupling has inverted the bands.", "Without spin–orbit coupling, a narrow gap in r²SCAN+rVV10 of a compound of Sb, Te, Hg or Tl can be too wide as well as too narrow.", "With spin–orbit coupling a gap in r²SCAN+rVV10 is usually too narrow, unless the bands are inverted, so it needn't be nearer the real one than the gap without."], "structure": {"cell": {"a": 7.268, "c": 21.449}, "sites": [["Ge", "6c", 0, 0, 0.056], ["Sb", "6c", 0, 0, 0.3337], ["Te", "18f", 0.0023, 0.342, 0.9079]], "relaxed_in": "r²SCAN+rVV10", "starting_structure": "a guess, made by putting other elements into another crystal's structure, and relaxing or resizing it with learned potentials"}, "values": {"energy_to_exchange_two_nearby_atoms_eV": 0.86}, "ground_state": {"method": "r²SCAN+rVV10", "program": "dft", "energy_above_hull_meV_per_atom": 0, "magnetic_order": "none"}, "notes_on_the_results": {"notes": ["The cheapest pair is Ge–Sb (4.36 Å), whose exchange takes 0.86 eV.", "The mean distance to the atoms that were nearest to each site goes from 2.55 to 2.86 Å with Sb on Ge's site (1 Ge and 3 Te, which end at 2.70 to 2.94 Å) and from 3.10 to 3.00 Å with Ge on Sb's site (6 Te, which end at 2.87 to 3.08 Å). In all, 1 Sb and 1 Ge move by 0.6 to 0.9 Å.", "The crystal's gap in r²SCAN+rVV10 is 0.35 eV, and the swap leaves 2.0 holes in the valence band or near it. Electrons or holes crowd the band of so small a cell, and an estimate of that, 0.19 eV, has been taken off the energy. Even so, the swap's energy can lie 0.5 eV from a lone one's.", "A learned potential (PET-OMat) gave DFT its first guesses, and found no other low minimum by pushing the atoms around this pair, leaving aside any in which it goes back. Also relaxed: Sb–Te (3.10 Å), 0.19 eV higher. A further pair was relaxed only with that potential, which puts Ge–Te (2.60 Å) higher, though it can misrank them.", "The remaining notes are on the crystal's structure and ground state.", "An estimate puts this formula's other structure higher. It rests on a stored DFT result in the DFT code's r²SCAN+D4, shifted by a fit to the scale of the DFT code's r²SCAN+rVV10. Only the shift depends on a structure that a learned potential relaxed."]}, "run_times": {"this_property": ["The learned potential PET-OMat, relaxations of a supercell with an antisite pair (70 atoms, 3 defect positions): 55 s on 16 vCPUs (AMD EPYC).", "r²SCAN+rVV10 relaxation in a fixed cell, 3 runs (70 atoms, 2×2×2 k-mesh, 6 steps): 87 s to 1.7 min each on 16 vCPUs (AMD EPYC), summing to 4.7 min.", "r²SCAN+rVV10 single point, 7 runs: from 7 s (10 atoms, 189 k-points) to 2.1 min (70 atoms, 3×3×3 k-mesh) on 16 vCPUs (AMD EPYC), summing to 9.3 min.", "r²SCAN+rVV10 single point (10 atoms, 56 k-points): 9 s on 4 vCPUs (AMD EPYC).", "Together these used 4.0 vCPU-hours.", "Its runs, timed or not, include those on the perfect crystal."]}}